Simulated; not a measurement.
{"material": "C2/m Zn₂V₂O₇(021) on F-43m AlP(110)", "family": "junctions of semiconductors and insulators", "design": {"substrate": "AlP", "film": "Zn2V2O7", "fit": 1}, "method": "One abrupt interface between two stoichiometric slabs in vacuum, at 0 K, with the film strained to the substrate. Indices are on the axes of each space group's standard setting. Each crystal was relaxed beforehand in r²SCAN+rVV10 in VASP. The learned potential PET-MAD ranked its faces and endings, and with D3 chose the arrangement, and but for magnetic metals and some other magnets set the film's thinning and inner displacements and each slab's far face, which DFT holds as they are. r²SCAN+rVV10 in our DFT code (PAW, 480 eV, dipole correction) relaxed up to 6 Å on each side of the interface, and the same atoms of each slab alone, for up to three pairs of endings. The values are those of the pair with the highest work of separation less the cost of its two cuts, which is the potential's less what the bare slabs gain in DFT. Band edges are those of the unstrained bulk crystals in HSE06, plus any spin–orbit shift from r²SCAN in VASP, lined up by the atoms' potentials in each slab's middle, and followed to the interface along any field there.", "check_against_measurements": {"summary": "The valence offsets were compared with published measurements on 103 pairs, whatever face was measured, and the conduction offsets on 40, many of them derived from measured gaps. They were 0.91 and 0.93 eV off (root mean square). Half of the valence offsets were within 0.38 eV, but 19 missed by over 1 eV, and the worst by 3.9 eV. Sorted afterwards, those with a face that is said to be made neutral by a partly filled plane, or with a warning of a field, did no better than predicting no change, and those with a gap of over 6 eV were about 1.2 eV off. The work and the dipole are unchecked. About a fifth of the library was added after this comparison: most of its magnets, ordered alloys and semimetals, every crystal of over 24 atoms, and those with Pr, Nd or a noble gas.", "properties": {"valence offset": {"bar": "missed, with a mean error in a change of 0.92 eV, against a bar of 0.35 and 1.76 for predicting no change", "least_change_taken_as_resolved": "0.95 eV"}, "conduction offset": {"bar": "missed, with a mean error in a change of 0.70 eV, against a bar of 0.35 and 1.42 for predicting no change", "least_change_taken_as_resolved": "0.95 eV"}}}, "known_limit": "Our DFT code often warns that a k-mesh, which is shifted off Γ, lacks the crystal's symmetry. For 107 bulk crystals with that warning, the HSE06 gaps were within 0.1 eV of VASP's. Its effect on the slabs is untested.", "warnings": ["Nothing tests how far the two crystals would react in time, or whether this interface could be grown. Other faces, endings or oxygen contents can give very different values."], "caution": "Some of these results are doubtful; see the notes after them.", "substrate": {"formula": "AlP", "space_group": "F-43m", "lattice_lengths_A": [5.464, 5.464, 5.464], "face": "(110)", "cells_in_the_ending": 1, "outer_planes_before_relaxing": "AlP, AlP at 1.9 Å", "on_the_relaxed_bare_face": "each element's outermost atom lies at a depth of 0.0 Å for P and 0.6 Å for Al", "hse06_gap_eV": 2.27, "r2scan_rvv10_gap_without_spin_orbit_coupling_eV": 1.86, "spin_orbit_coupling_included": false, "bare_ionisation_energy_eV": 6.29, "bare_electron_affinity_eV": 4.03}, "film": {"formula": "Zn2V2O7", "space_group": "C2/m", "lattice_lengths_A": [6.448, 8.465, 4.968], "face": "(021)", "cells_in_the_ending": 1, "outer_planes_before_relaxing": "O, O at 1.3 Å, ZnVO at 1.7 Å, O₂ at 2.1 Å", "on_the_relaxed_bare_face": "each element's outermost atom lies at a depth of 0.0 Å for O, 1.5 Å for V and 1.8 Å for Zn", "note": "The lattice lengths are the unstrained crystal's, and the bare levels the strained film's.", "hse06_gap_eV": 3.45, "r2scan_rvv10_gap_without_spin_orbit_coupling_eV": 2.27, "spin_orbit_coupling_included": true, "bare_ionisation_energy_eV": 8.77, "bare_electron_affinity_eV": 5.32}, "fit": "1 cell of Zn₂V₂O₇(021) on 2 of AlP(110), with [100] along [1-1-2], in 42.2 Å² and 106 atoms; the film is strained by +4.0% and −1.8% in the plane and −0.9% along its normal", "values": {"valence_offset_eV": -1.43, "conduction_offset_eV": -0.25, "work_of_separation_J_per_m2": 1.17, "shortest_distance_across_A": 1.68, "interface_dipole_eV": 1.05, "alignment": "staggered (type II), with the lower conduction edge in Zn₂V₂O₇ and the higher valence edge in AlP"}, "standard_errors": {}, "definitions": {"valence_offset_eV": "The film's valence edge less the substrate's.", "conduction_offset_eV": "The film's conduction edge less the substrate's.", "work_of_separation_J_per_m2": "The energy to part the interface into two relaxed slabs, with the film still strained.", "shortest_distance_across_A": "The shortest distance between an atom of the substrate and one of the film.", "interface_dipole_eV": "How far joining raises the film's levels against the substrate's, from where a common vacuum level puts them."}, "search": ["the learned potential PET-MAD, with D3's dispersion, relaxed 32 placings, and has a work of separation of 1.19 J/m² for this one", "AlP ends, before relaxing and in one cell of its face, in AlP, AlP at 1.9 Å", "Zn₂V₂O₇ ends, before relaxing and in one cell of its face, in O, O at 1.3 Å, ZnVO at 1.7 Å, O₂ at 2.1 Å"], "other_endings": [], "bonding": "shortest distance across 1.68 Å (O–P, the film's atom first); contacts within 1.17 times their covalent radii and 0.7 Å of both atoms' shortest: O–P 2.4 per nm² at 1.68 Å, O–Al 4.7 per nm² at 1.77–1.79 Å, Zn–P 2.4 per nm² at 2.54 Å", "structure": {"cell_A": [[3.863, 5.464, 0.0], [-3.863, 5.464, 0.0], [0.0, 0.0, 51.2]], "symbols": "Al P Al P Al P Al P Al P Al P Al P Al P Al P Al P Al P Al P Al P Al P Al P Al P Al P Al P Al P Al P O O Zn V O O O V Zn O O O O Zn V O O O V Zn O O O O Zn V O O O V Zn O O O O Zn V O O O V Zn O O O O Zn V O O O V Zn O O O O Zn V O O O V Zn O O", "substrate_atoms": 40, "positions_from_the_learned_potential_A": [[-1.94, 7.79, 7.47], [-0.0, 1.22, 6.86], [-0.0, 0.0, 8.88], [1.93, 4.1, 8.97], [-1.93, 8.18, 10.91], [0.0, 1.34, 10.87], [0.0, 0.0, 12.82], [1.93, 4.1, 12.82], [1.93, 2.73, 14.75], [0.0, 1.37, 14.75], [0.0, 0.0, 16.68], [1.93, 4.1, 16.68], [1.93, 2.73, 18.61], [-0.0, 1.37, 18.61], [0.0, 10.9, 20.46], [1.94, 4.09, 20.57], [-1.9, 8.1, 22.44], [-0.03, 1.43, 22.25], [-3.77, 5.56, 24.1], [2.04, 4.12, 24.31], [1.93, 7.79, 7.47], [-0.0, 6.69, 6.86], [-0.0, 5.47, 8.88], [-1.93, 4.1, 8.97], [1.93, 8.18, 10.91], [0.0, 6.81, 10.87], [0.0, 5.46, 12.82], [-1.93, 4.1, 12.82], [1.93, 8.2, 14.75], [0.0, 6.83, 14.75], [0.0, 5.46, 16.68], [-1.93, 4.1, 16.68], [1.93, 8.2, 18.61], [0.0, 6.83, 18.61], [0.0, 5.45, 20.56], [-1.94, 4.09, 20.59], [1.9, 8.23, 22.58], [0.03, 6.77, 22.55], [-0.03, 5.32, 24.41], [-2.02, 4.1, 24.57], [3.07, 4.73, 44.34], [1.05, 3.53, 42.94], [-0.39, 4.9, 42.53], [2.63, 4.9, 42.84], [-1.48, 6.44, 42.95], [-0.24, 0.99, 42.39], [1.18, 6.02, 42.52], [1.18, 1.9, 42.25], [1.0, 7.81, 41.99], [-0.38, 9.18, 41.83], [-1.39, 3.62, 41.42], [-2.38, 7.54, 40.56], [0.81, 7.64, 39.96], [-0.89, 8.89, 39.87], [-1.38, 3.84, 39.68], [2.57, 5.41, 39.52], [-0.11, 5.07, 39.54], [-2.69, 4.69, 39.13], [1.15, 6.19, 39.07], [0.66, 1.17, 38.99], [-0.78, 2.59, 38.66], [-1.49, 7.93, 38.21], [1.12, 6.5, 37.4], [0.5, 1.02, 36.94], [-1.02, 2.36, 36.62], [-1.58, 8.2, 36.53], [-1.56, 4.27, 36.39], [-0.34, 9.4, 36.23], [0.89, 3.59, 36.08], [-2.95, 5.12, 35.93], [0.37, 5.5, 35.84], [-1.15, 6.85, 35.52], [2.1, 6.84, 35.06], [-3.02, 5.4, 34.25], [0.23, 5.38, 33.79], [-1.3, 6.73, 33.47], [2.0, 7.1, 33.38], [2.02, 3.17, 33.24], [-0.62, 2.84, 33.08], [0.61, 7.95, 32.93], [0.64, 4.02, 32.78], [0.09, 9.86, 32.69], [2.44, 5.75, 32.37], [-2.04, 5.74, 31.91], [0.57, 4.3, 31.1], [-0.16, 9.61, 30.63], [2.2, 5.55, 30.39], [-2.05, 5.99, 30.23], [1.84, 7.52, 30.1], [-0.75, 7.08, 29.79], [0.41, 1.35, 29.75], [0.45, 8.37, 29.61], [-0.25, 3.23, 29.66], [-1.76, 4.53, 29.29], [1.43, 4.56, 28.8], [0.4, 8.61, 27.85], [-0.22, 3.28, 27.36], [-2.0, 4.27, 27.06], [1.35, 4.75, 27.15], [-2.23, 6.32, 27.23], [2.7, 5.98, 27.16], [0.23, 5.87, 26.12], [0.1, 1.6, 26.84], [-0.67, 7.44, 26.79], [2.16, 3.49, 25.9], [0.09, 1.54, 25.15]], "relaxed_positions_A": [[-1.94, 7.79, 7.47], [-0.0, 1.22, 6.86], [-0.0, 0.0, 8.88], [1.93, 4.1, 8.97], [-1.93, 8.18, 10.91], [0.0, 1.34, 10.87], [0.0, 0.0, 12.82], [1.93, 4.1, 12.82], [1.93, 2.73, 14.75], [0.0, 1.37, 14.75], [0.0, 0.0, 16.68], [1.93, 4.1, 16.68], [1.93, 2.73, 18.61], [0.0, 1.37, 18.61], [0.0, 10.89, 20.47], [1.94, 4.09, 20.57], [-1.9, 8.12, 22.47], [-0.03, 1.44, 22.25], [-3.77, 5.56, 24.12], [2.04, 4.14, 24.34], [1.93, 7.79, 7.47], [-0.0, 6.69, 6.86], [-0.0, 5.47, 8.88], [-1.93, 4.1, 8.97], [1.93, 8.18, 10.91], [0.0, 6.81, 10.87], [0.0, 5.46, 12.82], [-1.93, 4.1, 12.82], [1.93, 8.2, 14.75], [0.0, 6.83, 14.75], [0.0, 5.46, 16.68], [-1.93, 4.1, 16.68], [1.93, 8.2, 18.61], [0.0, 6.83, 18.61], [-0.0, 5.45, 20.58], [-1.94, 4.08, 20.59], [1.91, 8.23, 22.61], [0.03, 6.77, 22.57], [-0.03, 5.32, 24.46], [-2.02, 4.09, 24.61], [3.04, 4.76, 44.38], [1.02, 3.56, 42.97], [-0.42, 4.93, 42.56], [2.6, 4.93, 42.88], [-1.51, 6.46, 42.98], [-0.27, 1.02, 42.42], [1.15, 6.05, 42.55], [1.14, 1.93, 42.29], [0.97, 7.83, 42.02], [-0.41, 9.21, 41.86], [-1.42, 3.65, 41.46], [-2.41, 7.57, 40.59], [0.78, 7.67, 39.99], [-0.92, 8.92, 39.9], [-1.41, 3.87, 39.72], [2.54, 5.44, 39.55], [-0.14, 5.09, 39.57], [-2.72, 4.72, 39.16], [1.12, 6.22, 39.1], [0.63, 1.19, 39.03], [-0.81, 2.62, 38.69], [-1.52, 7.96, 38.24], [1.09, 6.52, 37.43], [0.47, 1.04, 36.98], [-1.06, 2.39, 36.66], [-1.61, 8.23, 36.57], [-1.59, 4.3, 36.42], [-0.37, 9.43, 36.26], [0.86, 3.62, 36.12], [-2.98, 5.15, 35.96], [0.34, 5.53, 35.87], [-1.18, 6.88, 35.55], [2.07, 6.86, 35.09], [-3.05, 5.42, 34.28], [0.2, 5.41, 33.82], [-1.33, 6.76, 33.51], [1.97, 7.13, 33.42], [1.99, 3.2, 33.27], [-0.65, 2.87, 33.11], [0.58, 7.98, 32.97], [0.61, 4.05, 32.81], [0.06, 9.89, 32.72], [2.41, 5.78, 32.4], [-2.07, 5.76, 31.94], [0.53, 4.33, 31.13], [-0.19, 9.64, 30.69], [2.24, 5.61, 30.39], [-2.06, 6.01, 30.25], [1.83, 7.54, 30.16], [-0.76, 7.1, 29.83], [0.38, 1.36, 29.79], [0.45, 8.42, 29.66], [-0.25, 3.24, 29.68], [-1.79, 4.52, 29.34], [1.44, 4.6, 28.86], [0.38, 8.63, 27.88], [-0.21, 3.27, 27.42], [-2.0, 4.28, 27.14], [1.35, 4.74, 27.21], [-2.23, 6.32, 27.27], [2.74, 5.98, 27.23], [0.25, 5.88, 26.14], [0.1, 1.59, 26.84], [-0.66, 7.44, 26.82], [2.15, 3.47, 25.89], [0.06, 1.54, 25.15]], "largest_force_eV_per_A": 0.067}, "notes_on_the_results": {"warnings": ["The joined cell has next to no gap in r²SCAN, so the offsets depend on how the states there are filled."]}, "run_times": ["structure search with the learned potential PET-MAD and D3 (106 atoms): 327 s on 16 vCPUs (AMD EPYC).", "r²SCAN+rVV10 potentials and edges of a bulk crystal in our DFT code, 2 runs (2 to 11 atoms): 6 to 12 s each on 16 vCPUs (AMD EPYC).", "HSE06 band edges of a bulk crystal in our DFT code, 2 runs (2 to 11 atoms): 4 to 8 s each on 16 vCPUs (AMD EPYC).", "r²SCAN+rVV10 relaxation of a slab in our DFT code, 3 runs (40 to 106 atoms): 36 to 387 s each on 16 vCPUs (AMD EPYC).", "r²SCAN+rVV10 single point of a slab in our DFT code, 3 runs (40 to 106 atoms): 13 to 142 s each on 16 vCPUs (AMD EPYC, Intel Xeon)."]}